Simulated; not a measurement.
{"property": "nucleation of a metal on a surface: a small cluster, flat against heaped", "metal": "Nb", "atoms": 3, "substrate": "bare MgO(100)", "series": ["Nb clusters on bare MgO(100), by the number of atoms", "Clusters of 3 atoms on bare MgO(100), by the metal", "Clusters of 3 Nb atoms, by the substrate"], "slab": "The slab was cut from the bulk crystal, with 3 planes, of which the lowest is held. Its back is bare and relaxed. Its cell has 96 atoms.", "method": "Plane-wave PAW DFT, with a dipole correction, a 2×2 k-mesh shifted off Γ and 0.03 eV of Gaussian smearing, from which the energies are extrapolated to none. r²SCAN+rVV10 (cutoff 570 eV) chose the structures. PBEsol (510 eV) and rev-vdW-DF2 (510 eV) relaxed those again wherever they give a value, with no wider search. All are on r²SCAN+rVV10's lattice. In the DFT code each final energy had a search for lower electronic states with collinear spins, which doesn't try every magnetic order. There is no spin–orbit, zero-point or thermal term, and no vibrations were calculated. The free atom is in each method's lowest state, which needn't be the real atom's.", "search": "The learned potentials PET-MAD-S v1.6.0 and PET-OMat-S v1.0.0 (with D3) and a third one relaxed 370 random, grown and altered starts, and any that split or came within 4.3 Å of its periodic image was dropped. r²SCAN+rVV10 at 450 eV on a 1×1 k-mesh shifted off Γ began to relax 8 of their low structures, and went on with 4, of which 1 had the full settings. A potential also chose some of the relaxations' steps, but every structure here ends on DFT's own forces (at most 0.06 eV/Å, or 0.08 in the other relaxed methods).", "definitions": "A cluster is heaped if an atom sits on top of others, or stands over 1.2 Å above one and clearly further from the slab, so an upright one counts. Any other is called flat, and can be tilted, puckered or even three-dimensional. Either may be a saddle. One under which a bond of the slab has parted counts apart, as reacted. Reactions, alloying and defects weren't searched for. But for their difference, the energies are of the lower of flat and heaped, and a positive binding is a gain.", "known_errors": "This method missed our own marks against measurements. In r²SCAN+rVV10, dimers' binding on metals had a median error of 47% (0.09 eV; always guessing the measured median gives 34%), too strong in 6 of 14, with the right sign in 10 of 11 changes over 0.1 eV. Lone atoms' binding, nearly all on metals, had a median error of 26% (0.53 eV; always guessing the measured median gives 15%), too strong in 21 of 26, with the right sign in 48 of 62 changes over 0.1 eV. Whether the flat cluster of six is the lower gave the observed wetting in 50 of 59 pairs, and wrongly said 'wets' in 9 and 'does not wet' in 0, while guessing that metals alone are wetted gets 50. No nitride, silica or passivated face was among these. A search of twice the effort from another seed, on 25 random pairs of this sort, ended over 0.1 eV lower for 8 of 129 structures and as much higher for 1 (by at most 1.2 eV, or 11% of that one's binding against free atoms). It found 6 forms that the first hadn't, and missed 3. With a denser mesh (and a metal one layer thicker) or a wider sheet, the binding per atom of 12 clusters of four against free atoms moved by at most 0.09 eV (2%). Heaped less flat moved by at most 0.11 eV (10% of its mean size), but for one case whose new search missed the lowest heap, by 2.0 eV.", "doubts": ["Some of these results are doubtful; see the notes after them."], "energies_eV": {"binding per atom, against lone adatoms": {"r²SCAN+rVV10": 1.83, "PBEsol": 2.61, "rev-vdW-DF2": 2.44}, "binding of the last atom, against a lone adatom": {"r²SCAN+rVV10": 2.42, "PBEsol": 3.25, "rev-vdW-DF2": 2.99}, "energy per atom over the bulk metal": {"r²SCAN+rVV10": 3.27, "PBEsol": 3.36, "rev-vdW-DF2": 3.25}, "binding per atom, against free atoms": {"r²SCAN+rVV10": 3.49, "PBEsol": 4.34, "rev-vdW-DF2": 4.1}}, "agreement_on_the_sign": {"binding per atom, against lone adatoms": "all 3 methods agree"}, "forms_not_found": {"heaped": "Of the heaped structures that r²SCAN+rVV10 followed, 3 became flat."}, "structures_in_r²SCAN+rVV10": {"surface_cell_ang": [[11.87, 0.0], [0.0, 11.87]], "flat": {"shape": "planar", "raised_atoms": 0, "distances_between_neighbours_ang": [2.31, 2.31, 2.7], "each_atom's_nearest_in_the_slab_ang": ["O 2.25", "O 2.27", "O 2.26"], "heights_over_the_clean_slab's_highest_atom_but_H_ang": [2.22, 2.31, 2.31], "largest_move_of_a_slab_atom_but_H_ang": 0.18, "bader_charge_e": -0.06, "atoms'_Hirshfeld_moments_muB": [0.1, 1.3, 1.3], "moment_of_the_cell_muB": 3.0, "highest_filled_and_lowest_empty_level_on_the_mesh_from_the_vacuum_eV": [-3.46, -2.7], "binding_within_the_cluster_lifted_off_and_frozen_eV": 6.92, "binding_of_that_frozen_cluster_to_the_slab_eV": 3.56, "distance_to_its_periodic_image_ang": 9.6, "atoms_from_its_middle_ang": ["Nb 0.88 0.88 -0.06", "Nb 0.51 -1.40 0.03", "Nb -1.40 0.51 0.03"], "nearest_slab_atoms_ang": ["O 1.05 1.05 -2.30", "O -2.01 0.93 -2.11", "O 0.93 -2.01 -2.11", "Mg -0.54 -0.55 -2.40", "Mg 2.55 -0.48 -2.20", "Mg -0.48 2.54 -2.20", "Mg 2.52 2.52 -2.33", "Mg -0.55 -3.52 -2.31", "Mg -3.52 -0.55 -2.31"]}}, "lone_adatom": {"binding_against_the_free_atom_eV": {"r²SCAN+rVV10": 1.66, "PBEsol": 1.74, "rev-vdW-DF2": 1.65}, "in_r²SCAN+rVV10": {"each_atom's_nearest_in_the_slab_ang": ["O 2.21"], "heights_over_the_clean_slab's_highest_atom_but_H_ang": [2.29], "largest_move_of_a_slab_atom_but_H_ang": 0.08, "bader_charge_e": -0.03, "atoms'_Hirshfeld_moments_muB": [4.3], "moment_of_the_cell_muB": 5.0, "highest_filled_and_lowest_empty_level_on_the_mesh_from_the_vacuum_eV": [-3.16, -1.7]}}, "free_atom's_unpaired_electrons": {"r²SCAN+rVV10": 5.0, "PBEsol": 5.0, "rev-vdW-DF2": 5.0, "HSE06+D3(BJ)": 5.0}, "bulk_metal_cohesive_energy_eV": {"r²SCAN+rVV10": 6.76, "PBEsol": 7.7, "rev-vdW-DF2": 7.34}, "clean_slab_in_r²SCAN+rVV10": {"band_edges_from_the_vacuum_on_a_2x2_mesh_through_Gamma_eV": [-5.46, -1.36]}, "other_runs": "Those of the lone adatom, the clean slab and the other references are in this pair's record of two atoms, and each smaller cluster's in its own.", "notes_on_the_results": {"doubts": ["The program questioned the state or energy of the free atom in PBEsol (fractionally_occupied_shell) and the free atom in rev-vdW-DF2 (fractionally_occupied_shell)."]}, "run_times": ["relaxations with a learned potential, and not DFT, 3 runs (99 atoms): 1 to 15 s each on one shared H100.", "search for a cluster's structures on the learned potential PET-MAD-S v1.6.0 (99 atoms): 402 s on 8 vCPUs (AMD EPYC).", "search for a cluster's structures on the learned potential PET-OMat-S v1.0.0 (99 atoms): 296 s on 8 vCPUs (AMD EPYC).", "r²SCAN+rVV10 points of a first look at a cluster, in the DFT code, 3 runs (99 atoms): 17 to 19 s each on one H100.", "r²SCAN+rVV10 points of a first look at a cluster (first steps chosen on PET-MAD-S v1.6.0, corrected to them), in the DFT code (99 atoms): 27 s on one H100.", "r²SCAN+rVV10 points of a first look at a cluster (first steps chosen on PET-OMat-S v1.0.0, corrected to them), in the DFT code, 4 runs (99 atoms): 21 to 25 s each on one H100.", "r²SCAN+rVV10 points that relax a cluster (first steps chosen on PET-OMat-S v1.0.0, corrected to them), in the DFT code, 3 runs (99 atoms): 53 to 62 s each on one H100.", "r²SCAN+rVV10 points that relax a cluster (first steps chosen on PET-MAD-S v1.6.0, corrected to them), in the DFT code (99 atoms): 16 s on one H100.", "r²SCAN+rVV10 points that relax a cluster, with the search for lower states (first steps chosen on PET-MAD-S v1.6.0, corrected to them), in the DFT code (99 atoms): 49 s on one H100.", "PBEsol points that relax a cluster, with the search for lower states (first steps chosen on PET-MAD-S v1.6.0, corrected to them), in the DFT code (99 atoms): 31 s on one H100.", "rev-vdW-DF2 points that relax a cluster, with the search for lower states (first steps chosen on PET-MAD-S v1.6.0, corrected to them), in the DFT code (99 atoms): 36 s on one H100.", "r²SCAN+rVV10 single points of a cluster lifted off its slab, with the search for lower states, in the DFT code (3 atoms): 14 s on one H100."]}